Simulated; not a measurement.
{"series": "Paramagnetic pairs with Hf on a site of Si in α-quartz SiO₂, at the charge -1", "what_changes": "its partner (a small v is a vacancy)", "about": "These values are gathered from the members' own records, and the series may have further members that aren't given here. A pair of members is compared in the methods that have both. The methods disagree on it if two put it in opposite orders, each by more than any stated margin, and it's otherwise too close to tell if one is within that margin. Signs are counted likewise. A percentage is null where the mean size is within the margin. Agreement between methods doesn't show that they're right.", "quantities": [{"quantity": "the principal hyperfine coupling of ¹⁷O, for the shell and along the axis where it's largest in HSE06, in MHz", "methods_and_checks": ["These are calculated by DFT in VASP, in HSE06, a dielectric-dependent PBE0, r²SCAN and PBEsol, all at HSE06's static structure, with no spin–orbit coupling. Even in the hybrids, a small isotropic part can be off by tens of per cent or more for that reason, as each record's tests on radicals show. Each cell has one k-point. For the same spin density a coupling goes as 1/S. Against measured couplings, HSE06's median error in size was 7% for nuclei other than transition-metal guests' own, which passed our check, and 39% for those, which missed it: d³ and d⁵ ions were too small, and the d⁷ and d⁸ ions of Co, Ni and Cu too large."], "members": [{"member": "Ge_Si, S = 1/2", "note": "perhaps not the lowest state", "HSE06": -180.0, "DD-PBE0": -187.0, "r²SCAN": -187.0, "PBEsol": -170.0}, {"member": "Hf_Si, S = 1/2", "HSE06": -34.3, "DD-PBE0": -33.9, "r²SCAN": -40.3, "PBEsol": -36.6}, {"member": "Mg_Si, S = 1/2", "HSE06": -275.0, "DD-PBE0": -304.0, "r²SCAN": -304.0, "PBEsol": -215.0}, {"member": "O_i, S = 1/2", "HSE06": -220.0, "DD-PBE0": -239.0, "r²SCAN": -251.0, "PBEsol": -189.0}, {"member": "S_O, S = 1/2", "note": "never the lowest charge", "HSE06": -101.0, "DD-PBE0": -97.3, "r²SCAN": -108.0, "PBEsol": -107.0}, {"member": "Sn_Si, S = 1/2", "note": "perhaps not the lowest state", "HSE06": -173.0, "DD-PBE0": -179.0, "r²SCAN": -178.0, "PBEsol": -163.0}, {"member": "Zr_Si, S = 1/2", "note": "a small coupling of Zr is rough; the PAW file's error in its metal's a is large; perhaps not the lowest state", "HSE06": -29.9, "DD-PBE0": -29.5, "r²SCAN": -35.9, "PBEsol": -32.6}, {"member": "v_O, S = 1/2", "note": "perhaps not the lowest state", "HSE06": -29.9, "DD-PBE0": -28.2, "r²SCAN": -35.1, "PBEsol": -30.0}], "agreement": {"margin": 1.0, "all methods": {"on_each_member's_sign": {"agree": 8, "disagree": 0}, "on_each_pair's_order": {"agree": 27, "disagree": 0, "too_close_to_tell": 1}}, "DD-PBE0 against HSE06": {"on_each_member's_sign": {"agree": 8, "disagree": 0}, "on_each_pair's_order": {"agree": 27, "disagree": 0, "too_close_to_tell": 1}, "mean_difference": -6.85, "mean_absolute_difference_as_percent_of_the_mean_size": 6.4, "mean_absolute_difference_in_changes_between_members_as_percent_of_their_mean_size": 11.4}, "r²SCAN against HSE06": {"on_each_member's_sign": {"agree": 8, "disagree": 0}, "on_each_pair's_order": {"agree": 27, "disagree": 0, "too_close_to_tell": 1}, "mean_difference": -12.0, "mean_absolute_difference_as_percent_of_the_mean_size": 9.2, "mean_absolute_difference_in_changes_between_members_as_percent_of_their_mean_size": 9.6}, "PBEsol against HSE06": {"on_each_member's_sign": {"agree": 8, "disagree": 0}, "on_each_pair's_order": {"agree": 27, "disagree": 0, "too_close_to_tell": 1}, "mean_difference": 12.5, "mean_absolute_difference_as_percent_of_the_mean_size": 11.7, "mean_absolute_difference_in_changes_between_members_as_percent_of_their_mean_size": 21.3}}}, {"quantity": "the principal hyperfine coupling of ²⁹Si, for the shell and along the axis where it's largest in HSE06, in MHz", "methods_and_checks": ["These are calculated by DFT in VASP, in HSE06, a dielectric-dependent PBE0, r²SCAN and PBEsol, all at HSE06's static structure, with no spin–orbit coupling. Even in the hybrids, a small isotropic part can be off by tens of per cent or more for that reason, as each record's tests on radicals show. Each cell has one k-point. For the same spin density a coupling goes as 1/S. Against measured couplings, HSE06's median error in size was 7% for nuclei other than transition-metal guests' own, which passed our check, and 39% for those, which missed it: d³ and d⁵ ions were too small, and the d⁷ and d⁸ ions of Co, Ni and Cu too large."], "members": [{"member": "Ge_Si, S = 1/2", "note": "perhaps not the lowest state", "HSE06": -22.6, "DD-PBE0": -19.9, "r²SCAN": -23.7, "PBEsol": -27.1}, {"member": "Hf_Si, S = 1/2", "HSE06": -12.6, "DD-PBE0": -11.0, "r²SCAN": -14.2, "PBEsol": -16.5}, {"member": "Mg_Si, S = 1/2", "HSE06": 10.1, "DD-PBE0": 7.4, "r²SCAN": 12.9, "PBEsol": 13.7}, {"member": "O_i, S = 1/2", "HSE06": 45.3, "DD-PBE0": 55.1, "r²SCAN": 39.6, "PBEsol": 33.5}, {"member": "S_O, S = 1/2", "note": "never the lowest charge", "HSE06": -60.8, "DD-PBE0": -46.3, "r²SCAN": -76.8, "PBEsol": -81.0}, {"member": "Sn_Si, S = 1/2", "note": "perhaps not the lowest state", "HSE06": 8.42, "DD-PBE0": 10.2, "r²SCAN": 7.76, "PBEsol": 5.99}, {"member": "Zr_Si, S = 1/2", "note": "a small coupling of Zr is rough; the PAW file's error in its metal's a is large; perhaps not the lowest state", "HSE06": -12.0, "DD-PBE0": -10.5, "r²SCAN": -13.8, "PBEsol": -16.1}, {"member": "v_O, S = 1/2", "note": "perhaps not the lowest state", "HSE06": 89.1, "DD-PBE0": 99.1, "r²SCAN": 85.9, "PBEsol": 61.0}], "agreement": {"margin": 1.0, "all methods": {"on_each_member's_sign": {"agree": 8, "disagree": 0}, "on_each_pair's_order": {"agree": 26, "disagree": 1, "too_close_to_tell": 1}}, "DD-PBE0 against HSE06": {"on_each_member's_sign": {"agree": 8, "disagree": 0}, "on_each_pair's_order": {"agree": 26, "disagree": 1, "too_close_to_tell": 1}, "mean_difference": 4.9, "mean_absolute_difference_as_percent_of_the_mean_size": 17.1, "mean_absolute_difference_in_changes_between_members_as_percent_of_their_mean_size": 12.8}, "r²SCAN against HSE06": {"on_each_member's_sign": {"agree": 8, "disagree": 0}, "on_each_pair's_order": {"agree": 27, "disagree": 0, "too_close_to_tell": 1}, "mean_difference": -3.41, "mean_absolute_difference_as_percent_of_the_mean_size": 12.6, "mean_absolute_difference_in_changes_between_members_as_percent_of_their_mean_size": 11.1}, "PBEsol against HSE06": {"on_each_member's_sign": {"agree": 8, "disagree": 0}, "on_each_pair's_order": {"agree": 27, "disagree": 0, "too_close_to_tell": 1}, "mean_difference": -8.93, "mean_absolute_difference_as_percent_of_the_mean_size": 30.1, "mean_absolute_difference_in_changes_between_members_as_percent_of_their_mean_size": 22.7}}}]}